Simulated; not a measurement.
{"formula": "LaMgGaGe2", "space_group": "P3m1", "property": "plasma frequency and Fermi velocity", "method": {"name": "r²SCAN", "program": "The DFT code and BoltzTraP2 26.3.1", "known_error": "In our tests on 28 metals, its plasma frequencies missed the measured ones by 13% in the median and were mostly too high, most of all in the magnets Fe and FeSn, at 1.7 and 2.6 times the measured."}, "notes": ["BoltzTraP2 interpolated the bands from 11689 irreducible k-points. The sums over the Fermi surface are at 300 K, without spin–orbit coupling. The plasma frequency is Drude's, unscreened. All electrons are taken to have one mean free path λ, which isn't calculated. Correlations that make electrons heavier are left out."], "caution": "Some of these results are doubtful; see the notes after them.", "structure": {"cell": {"a": 4.365, "c": 7.148}, "sites": [["La", "1a", 0, 0, 0], ["Mg", "1b", "1/3", "2/3", 0.3662], ["Ga", "1c", "2/3", "1/3", 0.6226], ["Ge", "1b", "1/3", "2/3", 0.7488], ["Ge", "1c", "2/3", "1/3", 0.2562]], "relaxed_in": "r²SCAN", "starting_structure": "a guess, made by putting other elements into a structure that a learned potential had relaxed, and scaling its cell"}, "values": {"plasma_frequency_eV": 0.6, "rms_fermi_velocity_1e5_m_per_s": 3.6, "resistivity_times_mean_free_path_1e-16_ohm_m2": 532, "lowest_plasma_frequency_eV": 0.38, "highest_plasma_frequency_eV": 0.68, "resistivity_times_mean_free_path_along_best_axis_1e-16_ohm_m2": 422, "resistivity_times_mean_free_path_along_worst_axis_1e-16_ohm_m2": null}, "ground_state": {"method": "r²SCAN", "program": "dft", "energy_above_hull_meV_per_atom": 29, "magnetic_order": "none"}, "notes_on_the_results": {"notes": ["The plasma frequency is 0.68 eV in the ab plane and 0.38 along c, with a root mean square of 0.60. On their own k-mesh, these sums have 0.025 states per eV and atom at the Fermi level.", "The resistivity times λ is 422 × 10⁻¹⁶ Ω m² in the ab plane and 1100 along c, with a harmonic mean of 532. A product of over 999 isn't given as a value, since it is only rough, and the k-mesh's noise can make it far too low.", "In this method it has few carriers, whose number rests on a slight overlap of the bands, so these figures are only rough.", "The remaining notes are on the crystal's structure and ground state.", "The ground state's bands, in r²SCAN, touch or overlap only slightly, and that functional can close a real gap."]}, "run_times": {"this_property": ["r²SCAN single point with band energies, 7 runs (5 atoms, 450 k-points): from 13 s (bands at 82 k-points) to 32 s (bands at 320 k-points) on 4 vCPUs (AMD EPYC), summing to 3.1 min.", "r²SCAN single point with band energies, 7 runs (5 atoms, 450 k-points): from 12 s (bands at 523 k-points) to 44 s (bands at 3,896 k-points) on 16 vCPUs (AMD EPYC), summing to 3.5 min.", "BoltzTraP2, band interpolation and Boltzmann transport, 4 runs (5 atoms): from 3 s (3 bands, 211 irreducible k-points) to 13 s (4 bands, 1,412 irreducible k-points) on 4 vCPUs (AMD EPYC), summing to 24 s.", "BoltzTraP2, band interpolation and Boltzmann transport, 2 runs (5 atoms, 4 bands): 84 s (4,130 irreducible k-points) and 9.7 min (11,689 irreducible k-points) on 32 vCPUs (AMD EPYC).", "Together these used 7.1 vCPU-hours."]}}